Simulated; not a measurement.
{"property": "nucleation of a metal on a surface: a small cluster, flat against heaped", "metal": "Mg", "atoms": 3, "substrate": "W(110)", "series": ["Mg clusters on W(110), by the number of atoms", "Clusters of 3 atoms on W(110), by the metal", "Clusters of 3 Mg atoms, by the substrate"], "slab": "The slab was cut from the bulk crystal, and its lowest 48 atoms are held. Its cell has 96 atoms.", "method": "Plane-wave PAW DFT, with a dipole correction, a 3×3 k-mesh and 0.15 eV of Gaussian smearing, from which the energies are extrapolated to none. r²SCAN+rVV10 (cutoff 450 eV) chose the structures. RPBE (420 eV) and PBEsol (420 eV) relaxed those again wherever they give a value, with no wider search. Each of these has its own lattice constant. In the DFT code each final energy had a search for lower electronic states with collinear spins, which doesn't try every magnetic order. There is no spin–orbit, zero-point or thermal term, and no vibrations were calculated. The free atom is in each method's lowest state, which needn't be the real atom's.", "search": "The learned potentials PET-MAD-S v1.6.0 and PET-OMat-S v1.0.0 (with D3) relaxed 200 random, grown and altered starts, and any that split or came within 4.3 Å of its periodic image was dropped. r²SCAN+rVV10 at 450 eV on a 2×2 k-mesh shifted off Γ began to relax 10 of their low structures, and went on with 6, of which 3 had the full settings. A potential also chose some of the relaxations' steps, but every structure here ends on DFT's own forces (at most 0.06 eV/Å, or 0.08 in the other relaxed methods).", "definitions": "A cluster is heaped if an atom sits on top of others, or stands over 1.2 Å above one and clearly further from the slab, so an upright one counts. Any other is called flat, and can be tilted, puckered or even three-dimensional. Either may be a saddle. One under which a bond of the slab has parted counts apart, as reacted. Reactions, alloying and defects weren't searched for. But for their difference, the energies are of the lower of flat and heaped, and a positive binding is a gain.", "known_errors": "This method missed our own marks against measurements. In r²SCAN+rVV10, dimers' binding on metals had a median error of 47% (0.09 eV; always guessing the measured median gives 34%), too strong in 6 of 14, with the right sign in 10 of 11 changes over 0.1 eV. Lone atoms' binding, nearly all on metals, had a median error of 26% (0.53 eV; always guessing the measured median gives 15%), too strong in 21 of 26, with the right sign in 48 of 62 changes over 0.1 eV. Whether the flat cluster of six is the lower gave the observed wetting in 50 of 59 pairs, and wrongly said 'wets' in 9 and 'does not wet' in 0, while guessing that metals alone are wetted gets 50. No nitride, silica or passivated face was among these. A search of twice the effort from another seed, on 25 random pairs of this sort, ended over 0.1 eV lower for 8 of 129 structures and as much higher for 1 (by at most 1.2 eV, or 11% of that one's binding against free atoms). It found 6 forms that the first hadn't, and missed 3. With a denser mesh (and a metal one layer thicker) or a wider sheet, the binding per atom of 12 clusters of four against free atoms moved by at most 0.09 eV (2%). Heaped less flat moved by at most 0.11 eV (10% of its mean size), but for one case whose new search missed the lowest heap, by 2.0 eV.", "doubts": ["Some of these results are doubtful; see the notes after them."], "note": "Its heaped form is an upright chain, and not a compact mound.", "energies_eV": {"binding per atom, against lone adatoms": {"r²SCAN+rVV10": 0.04, "RPBE": 0.06, "PBEsol": 0.05}, "binding of the last atom, against a lone adatom": {"r²SCAN+rVV10": 0.09, "RPBE": 0.12, "PBEsol": 0.1}, "energy per atom over the bulk metal": {"r²SCAN+rVV10": -0.65, "RPBE": -0.49, "PBEsol": -0.61}, "binding per atom, against free atoms": {"r²SCAN+rVV10": 2.47, "RPBE": 1.82, "PBEsol": 2.32}}, "agreement_on_the_sign": {"binding per atom, against lone adatoms": "too close to tell, as a value is within 0.04 eV of zero"}, "structures_in_r²SCAN+rVV10": {"surface_cell_ang": [[10.95, -7.74], [7.3, 10.33]], "flat": {"shape": "a line", "raised_atoms": 0, "distances_between_neighbours_ang": [3.2, 3.2], "each_atom's_nearest_in_the_slab_ang": ["W 2.75, W 2.77", "W 2.77, W 2.77", "W 2.75, W 2.78, W 3.16"], "heights_over_the_clean_slab's_highest_atom_but_H_ang": [2.26, 2.3, 2.26], "largest_move_of_a_slab_atom_but_H_ang": 0.05, "bader_charge_e": 3.46, "atoms'_Hirshfeld_moments_muB": [0.0, 0.0, 0.0], "moment_of_the_cell_muB": 0.0, "work_function_eV": 3.92, "binding_within_the_cluster_lifted_off_and_frozen_eV": 0.29, "binding_of_that_frozen_cluster_to_the_slab_eV": 7.12, "distance_to_its_periodic_image_ang": 6.2, "atoms_from_its_middle_ang": ["Mg 1.85 2.62 -0.01", "Mg 0.00 0.00 0.03", "Mg -1.85 -2.61 -0.01"], "nearest_slab_atoms_ang": ["W 0.92 1.30 -2.24", "W -0.92 -1.30 -2.24", "W 2.77 3.91 -2.29", "W -2.77 -3.91 -2.29", "W -3.66 -1.30 -2.25", "W 0.00 3.88 -2.25", "W 0.00 -3.88 -2.24", "W 3.66 1.29 -2.25", "W 1.85 -1.31 -2.27", "W -1.84 1.30 -2.27"]}, "heaped": {"shape": "a line", "raised_atoms": 2, "distances_between_neighbours_ang": [2.99, 3.21], "each_atom's_nearest_in_the_slab_ang": ["W 2.82, W 2.82, W 3.17, W 3.19", "W 5.50", "W 8.60"], "heights_over_the_clean_slab's_highest_atom_but_H_ang": [2.31, 5.29, 8.5], "largest_move_of_a_slab_atom_but_H_ang": 0.04, "bader_charge_e": 1.28, "atoms'_Hirshfeld_moments_muB": [0.0, 0.0, 0.0], "moment_of_the_cell_muB": 0.0, "work_function_eV": 3.28, "binding_within_the_cluster_lifted_off_and_frozen_eV": 0.21, "binding_of_that_frozen_cluster_to_the_slab_eV": 3.17, "distance_to_its_periodic_image_ang": 12.6, "atoms_from_its_middle_ang": ["Mg 0.09 0.16 -3.06", "Mg 0.02 0.01 -0.07", "Mg -0.11 -0.17 3.13"], "nearest_slab_atoms_ang": ["W 1.01 1.48 -5.38", "W -0.85 -1.15 -5.38", "W 1.89 -1.12 -5.33", "W -1.73 1.45 -5.33"]}}, "lone_adatom": {"binding_against_the_free_atom_eV": {"r²SCAN+rVV10": 2.43, "RPBE": 1.76, "PBEsol": 2.27}, "in_r²SCAN+rVV10": {"each_atom's_nearest_in_the_slab_ang": ["W 2.77, W 2.78, W 3.13, W 3.14"], "heights_over_the_clean_slab's_highest_atom_but_H_ang": [2.24], "largest_move_of_a_slab_atom_but_H_ang": 0.04, "bader_charge_e": 1.18, "atoms'_Hirshfeld_moments_muB": [0.0], "moment_of_the_cell_muB": 0.0, "work_function_eV": 4.46}}, "free_atom's_unpaired_electrons": {"r²SCAN+rVV10": 0.0, "RPBE": 0.0, "PBEsol": 0.0}, "bulk_metal_cohesive_energy_eV": {"r²SCAN+rVV10": 1.82, "RPBE": 1.33, "PBEsol": 1.72}, "clean_slab_in_r²SCAN+rVV10": {"work_function_eV": 4.98}, "other_runs": "Those of the lone adatom, the clean slab and the other references are in this pair's record of two atoms, and each smaller cluster's in its own.", "notes_on_the_results": {"doubts": ["With 3 Mg, a heaped structure that was about 2.2 eV lower on the rough settings didn't keep that form as it was relaxed further. So the heaped one that is left lies high, and the energies that would rest on it are left out.", "The program questioned the state or energy of the heaped cluster in r²SCAN+rVV10 (density_in_vacuum), the heaped cluster in RPBE (density_in_vacuum) and the heaped cluster in PBEsol (density_in_vacuum)."]}, "run_times": ["search for a cluster's structures on the learned potential PET-MAD-S v1.6.0 (99 atoms): 426 s on 8 vCPUs (AMD EPYC).", "search for a cluster's structures on the learned potential PET-OMat-S v1.0.0 (99 atoms): 222 s on 8 vCPUs (Intel Xeon).", "r²SCAN+rVV10 points of a first look at a cluster (first steps chosen on PET-MAD-S v1.6.0, corrected to them), in the DFT code, 4 runs (99 atoms): 203 to 431 s each on 8 vCPUs (AMD EPYC, AMD EPYC 9755, Intel Xeon).", "r²SCAN+rVV10 points of a first look at a cluster (first steps chosen on PET-OMat-S v1.0.0, corrected to them), in the DFT code, 6 runs (99 atoms): 190 to 521 s each on 8 vCPUs (AMD EPYC, AMD EPYC 9755).", "r²SCAN+rVV10 points that relax a cluster (first steps chosen on PET-OMat-S v1.0.0, corrected to them), in the DFT code, 3 runs (99 atoms): 483 to 742 s each on 8 vCPUs (AMD EPYC 9755).", "r²SCAN+rVV10 points that relax a cluster, with the search for lower states (first steps chosen on PET-OMat-S v1.0.0, corrected to them), in the DFT code, 2 runs (99 atoms): 657 to 893 s each on 32 vCPUs (AMD EPYC, AMD EPYC 9755).", "r²SCAN+rVV10 points that relax a cluster, with the search for lower states (first steps chosen on PET-MAD-S v1.6.0, corrected to them), in the DFT code (99 atoms): 739 s on 32 vCPUs (AMD EPYC).", "RPBE points that relax a cluster, with the search for lower states (first steps chosen on PET-OMat-S v1.0.0, corrected to them), in the DFT code (99 atoms): 263 s on 32 vCPUs (AMD EPYC).", "PBEsol points that relax a cluster, with the search for lower states (first steps chosen on PET-OMat-S v1.0.0, corrected to them), in the DFT code (99 atoms): 418 s on 32 vCPUs (Intel Xeon).", "r²SCAN+rVV10 single points of a cluster lifted off its slab, with the search for lower states, in the DFT code, 2 runs (3 atoms): 31 to 81 s each on 8 vCPUs (AMD EPYC, Intel Xeon).", "RPBE points that relax a cluster, with the search for lower states (first steps chosen on PET-MAD-S v1.6.0, corrected to them), in the DFT code (99 atoms): 308 s on 32 vCPUs (AMD EPYC 9755).", "PBEsol points that relax a cluster, with the search for lower states (first steps chosen on PET-MAD-S v1.6.0, corrected to them), in the DFT code (99 atoms): 187 s on 32 vCPUs (AMD EPYC)."]}